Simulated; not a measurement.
{"title": "W dissolved in V₂AlC", "series": ["Guests in V₂AlC, between the sites", "Guests in V₂AlC, on the Al site", "Guests in V₂AlC, on the V site", "W in conducting carbides, between the sites", "W in conducting carbides, on a metal's site"], "method": "Plane-wave PAW DFT in our DFT code, in a neutral periodic cell of the ideal crystal, of fixed size, at 0 K, with no zero-point energy or spin–orbit coupling. The learned potential PET-OMat-S 1.0 proposed starting structures, and gives none of the values. r²SCAN relaxed them with quicker settings: a 2×2×2 k-mesh, a smearing of 0.2 eV, coarser grids, larger cores for a host's late metals, and plane waves that fade out around 390 eV. r²SCAN's energies are single points at those structures, on a 6×6×5 mesh (interpolated from a coarser one) with that cutoff at 390 eV and a search for lower electronic and magnetic states, and are extrapolated from a smearing of 0.1 eV to none. PBEsol, RPBE and optB86b-vdW gave single points on the coarse mesh, with spin only where r²SCAN has moments and with those structures stretched to each one's own lattice, and take r²SCAN's correction for the mesh.", "definitions": "A solution energy is that of putting one guest atom in the crystal, and is positive where that costs energy. The guest comes from body-centred cubic W. A removed host atom joins its own pure element (body-centred cubic V; face-centred cubic Al; diamond), so energies for different sites aren't for one equilibrium. A relaxation volume is by how much the defect would swell the crystal at a fixed shape (which the bulk modulus also assumes), from the cell's pressure. The strain energy is roughly what that swelling would take off the solution energy, and hasn't been taken off.", "known_errors": "These solution energies haven't been checked against measurements. In tests, a final mesh 1.6 times as dense moved 9 solution energies by 0.03 eV on average (0.9% of their size, and 0.06 eV at most). Cells of twice the size moved 15 solution energies by 0.05 eV on average (1.4% of their size, and 0.19 eV at most). VASP in our DFT code's place moved 9 solution energies by 0.01 eV on average (0.3% of their size, and 0.03 eV at most).", "host": {"name": "V₂AlC", "structure": "layered MAX phase", "space_group": "P6_3/mmc (194)", "r²SCAN lattice constants, Å": [2.886, 2.886, 13.119], "r²SCAN bulk modulus, GPa": 185, "supercell": "128 sites, at least 11.54 Å from their images", "formation energy, eV per atom": {"r²SCAN": -0.62, "PBEsol": -0.58, "RPBE": -0.56, "optB86b-vdW": -0.57}}, "sites": {"on the V site": {"solution energy, eV": {"against pure V": {"r²SCAN": 0.93, "PBEsol": 0.79, "RPBE": 0.78, "optB86b-vdW": 0.79}}, "agreement": "r²SCAN, PBEsol, RPBE and optB86b-vdW put it from 0.78 to 0.93 eV, a spread of 16% of r²SCAN's value.", "in r²SCAN": {"guest's nearest atoms' distances, Å": {"C": [2.07, 2.08, 2.08]}, "guest's moment, μB": 0.0, "relaxation volume, Å³": 3.1, "those distances in the perfect crystal, Å": {"C": [2.01, 2.01, 2.01]}, "guest's distance from the site, Å": 0.05, "largest move of a host atom, Å": 0.04, "strain energy of the fixed cell, eV": 0.0, "atoms around the guest (x y z from it, Å)": "C 1.46 0.85 -1.20; C 0.00 -1.69 -1.20; C -1.47 0.84 -1.20; Al 0.00 1.70 2.13; Al -1.47 -0.85 2.13; Al 1.47 -0.85 2.13; V 1.45 -0.84 -2.31; V 0.00 1.68 -2.31; V -1.45 -0.84 -2.31; V 1.44 2.51 -0.05; V 2.89 0.00 -0.05; V 1.45 -2.51 -0.05; V -1.45 2.51 -0.05; V -1.45 -2.51 -0.05; V -2.90 0.00 -0.05"}}, "on the Al site": {"solution energy, eV": {"against pure Al": {"r²SCAN": 1.35, "PBEsol": 1.39, "RPBE": 1.32, "optB86b-vdW": 1.34}}, "agreement": "r²SCAN, PBEsol, RPBE and optB86b-vdW put it from 1.32 to 1.39 eV, a spread of 5% of r²SCAN's value.", "in r²SCAN": {"guest's nearest atoms' distances, Å": {"V": [2.72, 2.72, 2.72, 2.72, 2.73, 2.73], "Al": [2.85, 2.85, 2.85, 2.85, 2.86, 2.86]}, "guest's moment, μB": 0.0, "relaxation volume, Å³": 1.3, "those distances in the perfect crystal, Å": {"V": [2.72, 2.72, 2.72, 2.72, 2.72, 2.72], "Al": [2.89, 2.89, 2.89, 2.89, 2.89, 2.89]}, "guest's distance from the site, Å": 0.01, "largest move of a host atom, Å": 0.03, "strain energy of the fixed cell, eV": 0.0, "atoms around the guest (x y z from it, Å)": "V 1.43 0.82 2.17; V 1.43 0.82 -2.17; V -0.01 -1.65 2.16; V -1.44 0.82 2.16; V -0.01 -1.65 -2.17; V -1.44 0.82 -2.17; Al 2.85 0.01 0.00; Al 1.43 2.47 0.00; Al 1.41 -2.48 0.00; Al -1.44 2.46 0.00; Al -1.42 -2.48 0.00; Al -2.86 0.01 0.00"}}, "added, as an interstitial": {"solution energy, eV": {"r²SCAN": 4.77, "PBEsol": 4.78, "RPBE": 4.51, "optB86b-vdW": 4.54}, "agreement": "r²SCAN, PBEsol, RPBE and optB86b-vdW put it from 4.51 to 4.78 eV, a spread of 6% of r²SCAN's value.", "in r²SCAN": {"form": "The guest is on a site of Al, 0.03 Å from its centre. An atom of Al (4.4 Å from the guest) lies off the sites, 2.27 Å from an atom of Al.", "guest's nearest atoms' distances, Å": {"Al": [2.57, 2.64, 2.8, 2.84, 2.85, 2.97], "V": [2.72, 2.72, 2.75, 2.75, 2.77, 2.77]}, "guest's moment, μB": 0.0, "relaxation volume, Å³": 17.6, "atoms around the guest (x y z from it, Å)": "Al -2.52 -0.53 0.00; Al 2.64 -0.05 0.00; V -0.02 1.63 2.17; V -0.02 1.63 -2.17; V 1.40 -0.85 -2.21; V 1.40 -0.85 2.21; V -1.42 -0.87 2.22; V -1.42 -0.87 -2.22; Al -1.37 2.44 0.00; Al 1.39 2.47 0.00; Al 1.41 -2.48 0.00; Al -1.31 -2.67 0.00", "strain energy of the fixed cell, eV": 0.12}}}, "run_times": ["r²SCAN relaxation of the perfect supercell, in our DFT code (128 atoms): 65 s on 16 vCPUs (AMD EPYC).", "r²SCAN single points at the full cutoff, on the fine mesh with a search for lower electronic states, and on the coarse mesh, in our DFT code, 9 runs (128 to 129 atoms): 628 to 5,282 s each on 16 vCPUs (AMD EPYC, Intel Xeon).", "single points in PBEsol, RPBE, optB86b-vdW, in our DFT code, 3 runs (128 atoms): 164 to 207 s each on 8 vCPUs (AMD EPYC).", "relaxations of a reference crystal or molecule in each functional, in our DFT code, 10 runs (1 to 8 atoms): 4 to 51 s each on 8 vCPUs (AMD EPYC, Intel Xeon).", "a search for single sites' forms with the learned potential PET-OMat-S 1.0, which only proposes structures, 2 runs (128 atoms): 92 to 99 s each on 4 vCPUs (AMD EPYC).", "r²SCAN relaxations of one site, in our DFT code, 2 runs (128 atoms): 278 to 643 s each on 8 vCPUs (AMD EPYC, Intel Xeon).", "a search for forms and paths with the learned potential PET-OMat-S 1.0, which only proposes structures, 2 runs (129 atoms): 2,611 to 2,870 s each on 8 vCPUs (AMD EPYC).", "a stretch of the search for the lowest path, which is many r²SCAN relaxations and elastic bands, in our DFT code, 7 runs (129 atoms): 2,210 to 5,718 s each on 16 vCPUs (AMD EPYC, Intel Xeon).", "r²SCAN single points at the full cutoff, on the fine mesh with a search for lower electronic states, and on the coarse mesh, in our DFT code (129 atoms): 51 s on one H100.", "r²SCAN single points at the full cutoff, on the fine mesh with a search for lower electronic states, and on the coarse mesh, in our DFT code (129 atoms): 805 s on 32 vCPUs (AMD EPYC).", "single points in PBEsol, RPBE, optB86b-vdW, in our DFT code (129 atoms): 60 s on one H100.", "single points in HSE06, in our DFT code (129 atoms): 45 s on one H100."]}